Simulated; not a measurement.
{"series": "Adsorption of IMe on metals with adsorbed O", "what_changes": "the metal, with its usual cover of O", "about": "These values are gathered from the members' own records, and the series may have further members that aren't given here. A pair of members is compared in the methods that have both. The methods disagree on it if two put it in opposite orders, each by more than any stated margin, and it's otherwise too close to tell if one is within that margin. Signs are counted likewise. A percentage is null where the mean size is within the margin. Agreement between methods doesn't show that they're right.", "quantities": [{"quantity": "adsorption energy, in eV", "methods_and_checks": ["Plane-wave PAW DFT, with one adsorbate in a periodic slab's cell. A learned potential proposed the poses, r²SCAN+rVV10 relaxed the best, and the other functionals took its lowest structure, which they relaxed again on metals and left as it was elsewhere, so another form may be lower in them. Each value is for the lowest structure found in which the adsorbate stays whole, counted from the clean slab and the free adsorbate, and is negative for binding. A member that reacted in every start, or in effect in its lowest structure, is missing. Reactions weren't searched for and no barrier was calculated, so a member with no remark on a lower product may be only metastable too. Members can also differ in their cell, as each one's coverage shows, and unlike surfaces in their slab's thickness and in how fully they're ended."], "members": [{"member": "Mo(110), with half a layer of O in threefold hollows (2×1)", "note": "0.9 per nm²; C bonded to the surface's Mo at 2.30 Å; its class is unchecked against measurements", "r²SCAN+rVV10": -1.94, "rev-vdW-DF2": -1.78, "vdW-DF2": -1.42}, {"member": "W(110), with half a layer of O in threefold hollows (2×1)", "note": "0.9 per nm²; C bonded to the surface's W at 2.29 Å; its class is unchecked against measurements", "r²SCAN+rVV10": -1.92, "rev-vdW-DF2": -1.75, "vdW-DF2": -1.3}], "agreement": {"margin": 0.05, "all methods": {"on_each_member's_sign": {"agree": 2, "disagree": 0}, "on_each_pair's_order": {"agree": 0, "disagree": 0, "too_close_to_tell": 1}}, "rev-vdW-DF2 against r²SCAN+rVV10": {"on_each_member's_sign": {"agree": 2, "disagree": 0}, "on_each_pair's_order": {"agree": 0, "disagree": 0, "too_close_to_tell": 1}, "mean_difference": 0.165, "mean_absolute_difference_as_percent_of_the_mean_size": 8.5, "mean_absolute_difference_in_changes_between_members_as_percent_of_their_mean_size": null}, "vdW-DF2 against r²SCAN+rVV10": {"on_each_member's_sign": {"agree": 2, "disagree": 0}, "on_each_pair's_order": {"agree": 0, "disagree": 0, "too_close_to_tell": 1}, "mean_difference": 0.57, "mean_absolute_difference_as_percent_of_the_mean_size": 29.5, "mean_absolute_difference_in_changes_between_members_as_percent_of_their_mean_size": null}}}]}